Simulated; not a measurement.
{"material": "Cmcm ScSi(111) on Pa-3 ZnSe₂(110)", "family": "metals on semiconductors and insulators", "design": {"substrate": "ZnSe2", "film": "ScSi", "fit": 1}, "method": "One abrupt interface between two stoichiometric slabs in vacuum, at 0 K, with the film strained to the substrate. Indices are on the axes of each space group's standard setting. Each crystal was relaxed beforehand in r²SCAN+rVV10 in VASP. The learned potential PET-MAD ranked its faces and endings, and with D3 chose the arrangement, and but for magnetic metals and some other magnets set the film's thinning and inner displacements and each slab's far face, which DFT holds as they are. r²SCAN+rVV10 in our DFT code (PAW, 480 eV, dipole correction) relaxed up to 6 Å on each side of the interface, and the same atoms of each slab alone, for up to three pairs of endings. The values are those of the pair with the highest work of separation less the cost of its two cuts, which is the potential's less what the bare slabs gain in DFT. Band edges are those of the unstrained bulk crystals in HSE06, plus any spin–orbit shift from r²SCAN in VASP, lined up by the atoms' potentials in each slab's middle, and followed to the interface along any field there.", "check_against_measurements": {"summary": "The barriers were compared with published measurements on 249 pairs, whatever face was measured and with a pair's two barriers related by its measured gap, and were 0.45 eV off for electrons and 0.53 for holes (root mean square), with the largest misses on wide gaps. Their differences between two substrates under one metal beat predicting none, though for electrons only narrowly without the gaps of over 5 eV, but those between two metals on one substrate didn't: they were 0.44 eV off against 0.38, though 70% of those measured at 0.2 eV or more had the right sign. The works were compared with those of 62 pairs, mostly from liquid drops on ceramics or glass and then raised by 28% (the median by which the solid metals' calculated surface energies exceed their liquids' measured surface tensions), and were 0.76 J/m² too high on average, most of all on nitrides, SiC and diamond, and their differences were worse than predicting none (1.04 against 0.54 J/m²). The dipole is unchecked. Where two metals' barriers were calculated to differ by 0.65 eV or more, the measured difference was typically a third of that, so a ranking of metals is the calculation's, and may not hold in real contacts. The 25 electron barriers that were calculated at 0.6 eV or less, with 1.5 eV or more for holes, were 0.5 eV too low on average. About a fifth of the library was added after this comparison: most of its magnets, ordered alloys and semimetals, every crystal of over 24 atoms, and those with Pr, Nd or a noble gas. Eleven electron barriers with those metals, seven of them Cr's, were then 0.77 eV off, or 0.43 without Cr on BN, which was 2.2 eV too low. Three more were stopped unfinished.", "properties": {"electron barrier": {"bar": "missed, with an error in a change of substrate of 0.63 eV, against a bar of 0.40 and 1.31 for predicting no change", "least_change_taken_as_resolved": "0.65 eV"}, "hole barrier": {"bar": "missed, with an error in a change of substrate of 0.80 eV, against a bar of 0.40 and 1.71 for predicting no change", "least_change_taken_as_resolved": "0.8 eV"}}, "failed": {"a barrier's change between two metals on one substrate": "an error of 0.44 eV, against a bar of 0.40 and 0.38 for predicting no change", "work of separation": "an error in a change of 1.04 J/m², against a bar of 0.45 and 0.54 for predicting no change"}}, "known_limit": "Against measurements of liquid metals on crystals with a gap, this method's works of separation did worse than predicting no change. They are those of ideal, clean faces, and can be many times the measured ones, above all on diamond, SiC and nitrides.", "warnings": ["Nothing tests how far the two crystals would react in time, or whether this interface could be grown. Other faces, endings or oxygen contents can give very different values."], "caution": "Some of these results are doubtful; see the notes after them.", "substrate": {"formula": "ZnSe2", "space_group": "Pa-3", "lattice_lengths_A": [6.28, 6.28, 6.28], "face": "(110)", "cells_in_the_ending": 1, "outer_planes_before_relaxing": "Se, Zn₂Se₂ at 1.0 Å, Se₂ at 2.1 Å (the cut goes through a plane of Se₂, and leaves it partly filled, with Se)", "on_the_relaxed_bare_face": "each element's outermost atom lies at a depth of 0.0 Å for Se and 1.4 Å for Zn", "hse06_gap_eV": 1.65, "r2scan_rvv10_gap_without_spin_orbit_coupling_eV": 1.12, "spin_orbit_coupling_included": true, "bare_ionisation_energy_eV": 5.49, "bare_electron_affinity_eV": 3.83}, "film": {"formula": "ScSi", "space_group": "Cmcm", "lattice_lengths_A": [3.986, 9.885, 3.663], "face": "(111)", "cells_in_the_ending": 1, "outer_planes_before_relaxing": "ScSi, ScSi at 0.8 Å, ScSi at 2.7 Å", "on_the_relaxed_bare_face": "each element's outermost atom lies at a depth of 0.0 Å for Si and 0.3 Å for Sc", "note": "The lattice lengths are the unstrained crystal's, and the bare levels the strained film's.", "bare_work_function_eV": 4.15}, "fit": "2 cells of ScSi(111) on 1 of ZnSe₂(110), with [11-2] along [001], in 55.8 Å² and 100 atoms; the film is strained by +3.6% and −3.0% in the plane and +0.1% along its normal", "values": {"electron_barrier_eV": 0.64, "hole_barrier_eV": 1.01, "work_of_separation_J_per_m2": 1.85, "shortest_distance_across_A": 2.3, "interface_dipole_eV": -0.32}, "standard_errors": {}, "definitions": {"electron_barrier_eV": "The substrate's conduction edge less the Fermi level.", "hole_barrier_eV": "The Fermi level less the substrate's valence edge.", "work_of_separation_J_per_m2": "The energy to part the interface into two relaxed slabs, with the film still strained.", "shortest_distance_across_A": "The shortest distance between an atom of the substrate and one of the film.", "interface_dipole_eV": "How far joining raises the film's levels against the substrate's, from where a common vacuum level puts them."}, "search": ["the learned potential PET-MAD, with D3's dispersion, relaxed 32 placings, and has a work of separation of 1.90 J/m² for this one", "ZnSe₂ ends, before relaxing and in one cell of its face, in Se, Zn₂Se₂ at 1.0 Å, Se₂ at 2.1 Å (the cut goes through a plane of Se₂, and leaves it partly filled, with Se)", "ScSi ends, before relaxing and in one cell of its face, in ScSi, ScSi at 0.8 Å, ScSi at 2.7 Å"], "other_endings": [], "bonding": "shortest distance across 2.30 Å (Si–Se, the film's atom first); contacts within 1.17 times their covalent radii and 0.7 Å of both atoms' shortest: Si–Se 5.4 per nm² at 2.30–2.38 Å, Sc–Se 14.3 per nm² at 2.58–2.88 Å, Sc–Zn 5.4 per nm² at 2.92–3.13 Å", "structure": {"cell_A": [[6.28, 0.0, 0.0], [0.0, 8.881, 0.0], [0.0, 0.0, 48.0]], "symbols": "Se Zn Zn Se Se Se Se Zn Zn Se Se Se Se Zn Zn Se Se Se Se Zn Zn Se Se Se Se Zn Zn Se Se Se Se Zn Zn Se Se Se Se Zn Zn Se Se Se Se Zn Zn Se Se Se Se Zn Zn Se Se Se Se Zn Zn Se Se Se Si Sc Sc Si Si Sc Sc Si Si Sc Sc Si Si Sc Sc Si Si Sc Sc Si Si Sc Sc Si Si Sc Sc Si Si Sc Sc Si Si Sc Sc Si Si Sc Sc Si", "substrate_atoms": 60, "positions_from_the_learned_potential_A": [[5.27, 6.66, 6.71], [3.24, 2.3, 8.2], [3.23, 6.68, 8.05], [5.52, 1.34, 7.62], [0.81, 3.15, 7.7], [0.6, 6.74, 8.48], [3.87, 4.52, 9.09], [6.22, 0.06, 9.78], [0.17, 4.4, 9.86], [2.38, 0.93, 10.04], [3.82, 7.94, 10.09], [2.46, 4.44, 11.01], [5.61, 2.23, 11.22], [3.14, 6.66, 12.2], [3.14, 2.22, 12.2], [5.6, 5.69, 12.2], [0.68, 7.63, 12.2], [0.68, 2.22, 13.17], [3.82, 0.0, 13.46], [0.0, 4.44, 14.42], [0.0, 0.0, 14.42], [2.46, 5.41, 14.42], [3.82, 3.47, 14.42], [2.46, 0.0, 15.39], [5.6, 6.66, 15.68], [3.14, 2.22, 16.64], [3.14, 6.66, 16.64], [5.6, 1.25, 16.64], [0.68, 3.19, 16.64], [0.68, 6.66, 17.61], [3.82, 4.44, 17.9], [0.0, 0.0, 18.86], [0.0, 4.44, 18.86], [2.46, 0.97, 18.86], [3.82, 7.91, 18.86], [2.46, 4.44, 19.83], [5.6, 2.22, 20.12], [3.14, 6.66, 21.08], [3.14, 2.22, 21.08], [5.6, 5.69, 21.08], [0.68, 7.63, 21.08], [0.68, 2.22, 22.05], [3.82, 0.0, 22.34], [6.27, 4.43, 23.3], [0.04, 0.01, 23.24], [2.44, 5.36, 23.24], [3.83, 3.46, 23.25], [2.53, 8.87, 24.35], [5.57, 6.64, 24.46], [3.08, 2.4, 25.41], [3.22, 6.26, 25.42], [5.54, 1.32, 25.43], [0.66, 3.22, 25.64], [0.76, 6.51, 26.35], [3.69, 4.32, 27.03], [0.31, 8.77, 27.06], [6.04, 4.35, 27.9], [2.0, 1.16, 28.28], [4.68, 8.35, 28.48], [1.71, 6.43, 28.98], [3.94, 5.05, 41.29], [5.11, 7.66, 40.98], [1.98, 6.87, 40.45], [6.16, 5.04, 40.44], [5.98, 6.7, 38.62], [3.94, 4.86, 38.49], [0.79, 4.01, 37.9], [1.91, 6.57, 37.73], [4.8, 3.85, 36.06], [5.9, 6.43, 35.9], [2.78, 5.57, 35.3], [0.73, 3.71, 35.14], [0.51, 5.43, 33.48], [4.76, 3.56, 33.29], [4.79, 7.18, 32.8], [2.72, 5.26, 32.53], [5.53, 2.56, 30.8], [0.39, 5.08, 30.76], [0.48, 8.75, 30.21], [4.77, 6.77, 30.14], [0.8, 0.61, 41.29], [1.97, 3.22, 40.98], [5.12, 2.43, 40.45], [3.02, 0.6, 40.44], [2.84, 2.26, 38.62], [0.8, 0.41, 38.49], [3.93, 8.45, 37.9], [5.05, 2.13, 37.73], [1.66, 8.29, 36.06], [2.76, 1.99, 35.9], [5.92, 1.13, 35.3], [3.87, 8.15, 35.14], [3.62, 1.0, 33.45], [1.58, 8.03, 33.35], [1.58, 2.69, 32.68], [5.81, 0.88, 32.56], [2.6, 7.12, 31.05], [3.54, 0.76, 30.63], [3.53, 4.38, 29.8], [1.42, 2.66, 29.94]], "relaxed_positions_A": [[5.27, 6.66, 6.71], [3.24, 2.3, 8.2], [3.23, 6.68, 8.05], [5.52, 1.34, 7.62], [0.81, 3.15, 7.7], [0.6, 6.74, 8.48], [3.87, 4.52, 9.09], [6.22, 0.06, 9.78], [0.17, 4.4, 9.86], [2.38, 0.93, 10.04], [3.82, 7.94, 10.09], [2.46, 4.44, 11.01], [5.61, 2.23, 11.22], [3.14, 6.66, 12.2], [3.14, 2.22, 12.2], [5.6, 5.69, 12.2], [0.68, 7.63, 12.2], [0.68, 2.22, 13.17], [3.82, 0.0, 13.46], [0.0, 4.44, 14.42], [0.0, 0.0, 14.42], [2.46, 5.41, 14.42], [3.82, 3.47, 14.42], [2.46, 0.0, 15.39], [5.6, 6.66, 15.68], [3.14, 2.22, 16.64], [3.14, 6.66, 16.64], [5.6, 1.25, 16.64], [0.68, 3.19, 16.64], [0.68, 6.66, 17.61], [3.82, 4.44, 17.9], [0.0, 0.0, 18.86], [0.0, 4.44, 18.86], [2.46, 0.97, 18.86], [3.82, 7.91, 18.86], [2.46, 4.44, 19.83], [5.6, 2.22, 20.12], [3.14, 6.66, 21.08], [3.14, 2.22, 21.08], [5.6, 5.69, 21.08], [0.68, 7.63, 21.08], [0.68, 2.22, 22.05], [3.82, 0.0, 22.34], [6.26, 4.42, 23.35], [0.06, 0.0, 23.27], [2.44, 5.36, 23.25], [3.82, 3.45, 23.26], [2.51, 8.86, 24.34], [5.56, 6.64, 24.48], [3.05, 2.38, 25.42], [3.24, 6.16, 25.48], [5.55, 1.29, 25.43], [0.65, 3.21, 25.66], [0.79, 6.49, 26.35], [3.72, 4.26, 27.06], [0.32, 8.74, 27.08], [6.0, 4.28, 28.1], [1.99, 1.15, 28.28], [4.66, 8.37, 28.48], [1.68, 6.43, 28.99], [3.93, 5.04, 41.33], [5.1, 7.64, 41.02], [1.97, 6.86, 40.49], [6.15, 5.02, 40.48], [5.97, 6.68, 38.66], [3.93, 4.84, 38.53], [0.78, 3.99, 37.95], [1.9, 6.55, 37.77], [4.79, 3.83, 36.1], [5.89, 6.41, 35.94], [2.77, 5.55, 35.34], [0.72, 3.69, 35.18], [0.51, 5.44, 33.52], [4.78, 3.55, 33.31], [4.78, 7.19, 32.79], [2.74, 5.24, 32.57], [5.53, 2.6, 30.79], [0.43, 5.1, 30.82], [0.48, 8.73, 30.21], [4.78, 6.76, 30.11], [0.79, 0.59, 41.33], [1.96, 3.2, 41.02], [5.11, 2.41, 40.49], [3.01, 0.58, 40.48], [2.83, 2.24, 38.66], [0.79, 0.4, 38.53], [3.92, 8.43, 37.95], [5.04, 2.11, 37.77], [1.65, 8.27, 36.1], [2.75, 1.97, 35.94], [5.91, 1.11, 35.34], [3.86, 8.13, 35.18], [3.62, 1.0, 33.47], [1.6, 8.02, 33.37], [1.57, 2.7, 32.7], [5.82, 0.87, 32.56], [2.59, 7.11, 31.08], [3.57, 0.78, 30.66], [3.51, 4.42, 29.87], [1.44, 2.66, 29.96]], "largest_force_eV_per_A": 0.046}, "notes_on_the_results": {"warnings": ["ZnSe₂'s bare levels, and so the dipole, are those of its partly filled plane, and may be far from a real surface's. So may the line-up, where the crystals hardly bond.", "The joined cell has rearranged, moving an atom of Se in ZnSe₂ by 2.2 Å, and another search could end elsewhere.", "The crystals have begun to react or mix, and the values include that. These atoms have lost at least half of their shortest bonds to their own crystal, and are bonded to the other: 2 Se of ZnSe₂ (from Zn to Si)."]}, "run_times": ["structure search with the learned potential PET-MAD and D3 (100 atoms): 210 s on 16 vCPUs (Intel Xeon).", "r²SCAN+rVV10 potentials and edges of a bulk crystal in our DFT code (12 atoms): 4 s on 16 vCPUs (AMD EPYC).", "HSE06 band edges of a bulk crystal in our DFT code (12 atoms): 35 s on 16 vCPUs (Intel Xeon).", "r²SCAN+rVV10 relaxation of a slab in our DFT code, 3 runs (40 to 100 atoms): 49 to 475 s each on 16 vCPUs (Intel Xeon).", "r²SCAN+rVV10 single point of a slab in our DFT code, 3 runs (40 to 100 atoms): 42 to 391 s each on 16 vCPUs (Intel Xeon)."]}